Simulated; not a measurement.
{"series": "Reactions with (CH3)3CNH2 in the gas: protolysis, by its H–(CH3)3CNH, at a precursor's C2H5", "what_changes": "the precursor, which may be a fragment of one or the product of its earlier exchanges, and may never have been made", "about": "These values are gathered from the members' own records, and the series may have further members that aren't given here. A pair of members is compared in the methods that have both. The methods disagree on it if two put it in opposite orders, each by more than any stated margin, and it's otherwise too close to tell if one is within that margin. Signs are counted likewise. A percentage is null where the mean size is within the margin. Agreement between methods doesn't show that they're right.", "quantities": [{"quantity": "the reaction's enthalpy at 298 K, in kJ/mol", "methods_and_checks": ["Single points in def2-TZVPD in PySCF, on ωB97X-D3(BJ) structures (or in a few cases ωB97X-V's) that the learned potential OrbMol-v2 proposed, with harmonic thermal terms. Each is one reaction of free molecules in the gas, which was listed by rule, and the pair may react faster in another way. Against measurements on small molecules, ωB97M-V missed three of our five marks. Its reaction enthalpies are off by 7 kJ/mol on average (8%) in 27 cases with no transition metal, which passed, and by 20 (24%) in 14 with one, which missed. Its 16 rates of abstraction are off threefold on average, which passed. Its 12 other rates are off twentyfold, and their changes between like cases by 106%, which missed. The worst are its only two of transition metals: Ti(NMe2)4 with NH3 is ten million times too slow, for no known reason, and Fe(CO)4 with H2, which changes spin, 20,000 times too fast. Its 20 activation energies are off by 7 kJ/mol (42%), which missed. In that order CCSD(T), which lacks that Ti case, is off by 6%, 16%, elevenfold, eightfold and 21%. Four more cases have no calculated rate. Nearly all the rates are of silanes and germanes, and none is of Mo, W, Ru, Rh or Ir, nor of an exchange between centres, a silylation, an addition to an oxo or a transfer of O."], "members": [{"member": "Ru(C2H5)Cp(CO)2 + (CH3)3CNH2 → Ru((CH3)3CNH)Cp(CO)2 + C2H6 (Cp is cyclopentadienyl, C5H5)", "note": "Its own record has doubts.", "ωB97M-V": 26.2, "PW6B95-D3(BJ)": 21.1, "PBE0-D3(BJ)": 26.5, "r²SCAN-D4": 17.9}, {"member": "Zn(C2H5)2 + (CH3)3CNH2 → Zn((CH3)3CNH)(C2H5) + C2H6", "ωB97M-V": -50.7, "PW6B95-D3(BJ)": -52.6, "PBE0-D3(BJ)": -48.9, "r²SCAN-D4": -55.1}], "agreement": {"margin": 4.0, "all methods": {"on_each_member's_sign": {"agree": 2, "disagree": 0}, "on_each_pair's_order": {"agree": 1, "disagree": 0}}, "PW6B95-D3(BJ) against ωB97M-V": {"on_each_member's_sign": {"agree": 2, "disagree": 0}, "on_each_pair's_order": {"agree": 1, "disagree": 0}, "mean_difference": -3.5, "mean_absolute_difference_as_percent_of_the_mean_size": 9.1, "mean_absolute_difference_in_changes_between_members_as_percent_of_their_mean_size": 4.2}, "PBE0-D3(BJ) against ωB97M-V": {"on_each_member's_sign": {"agree": 2, "disagree": 0}, "on_each_pair's_order": {"agree": 1, "disagree": 0}, "mean_difference": 1.05, "mean_absolute_difference_as_percent_of_the_mean_size": 2.7, "mean_absolute_difference_in_changes_between_members_as_percent_of_their_mean_size": 2.0}, "r²SCAN-D4 against ωB97M-V": {"on_each_member's_sign": {"agree": 2, "disagree": 0}, "on_each_pair's_order": {"agree": 1, "disagree": 0}, "mean_difference": -6.35, "mean_absolute_difference_as_percent_of_the_mean_size": 16.5, "mean_absolute_difference_in_changes_between_members_as_percent_of_their_mean_size": 5.1}}}]}